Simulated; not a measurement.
{"series": "The size of C on a site of N in crystals with a gap, at the charge -1", "what_changes": "the host", "about": "These values are gathered from the members' own records, and the series may have further members that aren't given here. A pair of members is compared in the methods that have both. The methods disagree on it if two put it in opposite orders, each by more than any stated margin, and it's otherwise too close to tell if one is within that margin. Signs are counted likewise. A percentage is null where the mean size is within the margin. Agreement between methods doesn't show that they're right.", "quantities": [{"quantity": "the relaxation volume with the Fermi level tied to the valence band's edge, in Å³", "methods_and_checks": ["Plane-wave PAW DFT, from supercells' stresses, with each method on its own lattice. Against measurements, and as a share of their mean size, HSE06 missed the volumes of 12 dopants in Si, Ge, GaAs and diamond by 20% on average, the pressure shifts of 16 levels in Si, Ge, GaAs and InP by 19%, and the traceless dipoles of 6 defects in Si and diamond by 26%, with every clear sign right. Most of those levels' shifts are largely the band's own. No other host was checked, and so no oxide or nitride."], "members": [{"member": "orthorhombic Si2N2O", "HSE06": 7.1, "DD-r²SCAN": 7.3, "r²SCAN": 7.8, "HSEsol": 7.3}, {"member": "wurtzite AlN", "HSE06": 4.4, "DD-r²SCAN": 4.4, "r²SCAN": 4.3}, {"member": "zinc-blende BN", "HSE06": 2.1, "DD-r²SCAN": 2.2, "r²SCAN": 2.2}, {"member": "β-Si3N4", "HSE06": 3.7, "DD-r²SCAN": 3.7, "r²SCAN": 3.7}], "agreement": {"margin": 0.7, "all methods": {"on_each_member's_sign": {"agree": 4, "disagree": 0}, "on_each_pair's_order": {"agree": 5, "disagree": 0, "too_close_to_tell": 1}}, "DD-r²SCAN against HSE06": {"on_each_member's_sign": {"agree": 4, "disagree": 0}, "on_each_pair's_order": {"agree": 5, "disagree": 0, "too_close_to_tell": 1}, "mean_difference": 0.075, "mean_absolute_difference_as_percent_of_the_mean_size": 1.7, "mean_absolute_difference_in_changes_between_members_as_percent_of_their_mean_size": 4.5}, "r²SCAN against HSE06": {"on_each_member's_sign": {"agree": 4, "disagree": 0}, "on_each_pair's_order": {"agree": 5, "disagree": 0, "too_close_to_tell": 1}, "mean_difference": 0.175, "mean_absolute_difference_as_percent_of_the_mean_size": 5.2, "mean_absolute_difference_in_changes_between_members_as_percent_of_their_mean_size": 15.9}}}]}